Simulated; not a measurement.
{"reaction": "RhCl(CO)2 + SiH2 → Rh(SiH2Cl)(CO)2", "what": "Insertion in the gas: SiH2 inserts into the Rh–Cl bond.", "about": "One reaction of two uncharged molecules in the gas. The first is a precursor for atomic layer or chemical vapour deposition, a fragment of one or the product of its earlier exchanges, and the other a co-reactant, etchant, by-product or radical that it may meet. Such reactions run where doses overlap, and are only analogues of those on a surface. The reaction was listed by rule, so the same pair may react faster in another way, and its molecules may never have been made. Each is taken as a monomer, though some, such as BH3 and many of Al's, dimerise. Formulas show which atoms are joined, and no multiple bonds.", "method": {"program": "PySCF 2.15.1, in Gaussian basis sets with density fitting. Elements beyond Kr have scalar-relativistic core potentials, and lighter ones no relativity.", "search": "The learned potential OrbMol-v2 searched each molecule's shapes, conformers and spins. It sought the path from random guesses with the bonds half made, and by drawing the free molecules together, and followed each saddle down on both sides. Isomers of one complex are taken to interconvert freely.", "structures": "The lowest few forms of each molecule and the lowest path's saddles were relaxed in ωB97X-D3(BJ), in def2-TZVP with def2-SVP on C and H. So were that path's intermediates, and the reactants' complex and the deepest one where the potential binds them by over 34 kJ/mol, in one whole spin. That functional also gave the harmonic vibrations (by finite differences), the dipoles, the Mayer bond orders and the Hirshfeld charges, whose free atoms are spherical, spin-restricted Hartree–Fock ones.", "energies": "Single points on those structures in def2-TZVPD, with no counterpoise correction. ωB97M-V is the main method, and each molecule has the spin that is lowest in it. Open shells are unrestricted, and so is a singlet saddle, pair's complex or molecule with a partly filled d shell, where ωB97X-D3(BJ) finds that lower. Those states were tested for stability only in that functional, from which the others start. The d⁰ molecules of Cr, Ru and Os were tested too, unless a doubt says otherwise, but are taken as open shells only where all four functionals prefer that by 8 kJ/mol or more, since exact exchange favours it. Other singlet molecules are restricted and untested. r²SCAN has no exact exchange, and usually puts barriers too low. Spin–orbit coupling is left out, but for the levels of free O, OH and halogen atoms, which are from separate first-order PBE0 runs in our DFT code.", "CCSD(T)": "On restricted Hartree–Fock orbitals with a frozen core, in def2-TZVPP, plus MP2's change on going to def2-QZVPP. It isn't extrapolated to a complete basis. Transition metals' outer s and p shells, and the d shells of Ga to Br and In to I, are correlated in these valence bases with no counterpoise correction, which overbinds their saddles and complexes (by up to 26 kJ/mol, or 39%, in a few tests in MP2).", "thermal_terms": "Ideal gases at 1 bar, of rigid rotors with unscaled harmonic vibrations, each in one conformer. The entropy of modes under about 100 cm⁻¹ is damped by Grimme's formula. All the methods share these terms.", "rates": "Transition-state theory from the free reactants over each saddle, with Eckart's tunnelling. That is in series with their meeting, as hard spheres 5 Å across, and with the products' parting, by detailed balance with such a meeting (or for a single product, with its falling apart at kT/h). They're forward rates, in the limit of high pressure, with any complex in a steady state. An error of 10 kJ/mol changes one eightfold at 300 °C. The shared entropies' error can be tenfold too, and isn't in the spread."}, "known_errors": ["Against measurements on small molecules, ωB97M-V missed three of our five marks. Its reaction enthalpies are off by 7 kJ/mol on average (8%) in 27 cases with no transition metal, which passed, and by 20 (24%) in 14 with one, which missed. Its 16 rates of abstraction are off threefold on average, which passed. Its 12 other rates are off twentyfold, and their changes between like cases by 106%, which missed. The worst are its only two of transition metals: Ti(NMe2)4 with NH3 is ten million times too slow, for no known reason, and Fe(CO)4 with H2, which changes spin, 20,000 times too fast. Its 20 activation energies are off by 7 kJ/mol (42%), which missed. In that order CCSD(T), which lacks that Ti case, is off by 6%, 16%, elevenfold, eightfold and 21%. Four more cases have no calculated rate. Nearly all the rates are of silanes and germanes, and none is of Mo, W, Ru, Rh or Ir, nor of an exchange between centres, a silylation, an addition to an oxo or a transfer of O.", "In 47 random cases with a rate, most of them small, a separate search from other random starts gave one over ten times higher in 1 (2%), by 300,000 times, and over ten times lower in 2.", "DFT refines only the potential's lowest saddle for a stage, unless that fails. "], "molecules": {"RhCl(CO)2": {"spin": "singlet", "reacting_bonds": ["Rh–Cl 2.24 Å, order 0.84"], "charges_e": ["Rh +0.27"], "dipole_D": 3.4, "symmetry_number": 1}, "SiH2": {"spin": "singlet", "dipole_D": 0.27, "symmetry_number": 2}, "Rh(SiH2Cl)(CO)2": {"spin": "singlet", "reacting_bonds": ["Rh–Si 2.28 Å, order 0.84", "Si–Cl 2.16 Å, order 0.89"], "charges_e": ["Rh +0.06", "Si +0.19"], "dipole_D": 0.67, "symmetry_number": 1}}, "the_parted_bond_in_the_product": "Rh–Cl 2.46 Å, order 0.35", "reaction_enthalpy_at_298_K_kJ_mol": {"ωB97M-V": -301.9, "PW6B95-D3(BJ)": -310.0, "PBE0-D3(BJ)": -315.3, "r²SCAN-D4": -319.3, "CCSD(T)": -302.4, "range": "17.4 kJ/mol, 6% of their mean size", "signs": "agree"}, "of_which_zero_point_kJ_mol": 15.4, "reaction_entropy_at_298_K_J_mol_K": -164.2, "ωB97M-V_reaction_free_energy_at_1_bar_kJ_mol": {"100 °C": -240.2, "200 °C": -223.2, "300 °C": -206.4, "400 °C": -189.6}, "paths": [{"whole_spin": "singlet", "tries": 64, "path": "The lowest found. A lower one may exist.", "stages": [{"no_barrier": "On the potential the free reactants can fall together into the product with no barrier. ωB97X-D3(BJ) single points at 25 places on that approach, from +1 to -351 kJ/mol over those molecules in their lowest spins, show none over 4 kJ/mol, though one between two of them wouldn't show, and that functional and basis tend to bind more than ωB97M-V does."}], "lowest_complexes_found": [{"what": "an intermediate with both the old and the new bonds, off the path that was found", "enthalpy_over_the_free_reactants_at_298_K_kJ_mol": {"ωB97M-V": -223.7, "PW6B95-D3(BJ)": -231.0, "PBE0-D3(BJ)": -234.7, "r²SCAN-D4": -235.6, "range": "11.9 kJ/mol, 5% of their mean size", "signs": "agree"}, "entropy_at_298_K_J_mol_K": -157.6, "parting": ["Rh–Cl 2.37 Å, order 0.45"], "forming": ["Rh–Si 2.75 Å, order 0.31", "Si–Cl 2.24 Å, order 0.77"], "other_bonds_between_the_two": ["Rh–H 1.72 Å, order 0.41"], "charge_on_the_first_reactants_atoms_e": 0.09}]}], "rates": {"no_saddle": "The methods enter only by the reaction's free energy, so their agreement says nothing of the rate's error.", "°C": [100, 200, 300, 400], "log10_rate_constant_cm3_per_molecule_and_s": {"hard spheres": [-9.4, -9.3, -9.3, -9.2]}, "ωB97M-V_log10_chance_per_collision": [0.0, 0.0, 0.0, 0.0], "ωB97M-V_limited_at_300_°C_by": "the reactants' meeting, so this is only a ceiling, and the need to line up can make the real rate far lower"}, "doubts": ["A single product has to lose its energy in collisions, so at a reactor's low pressure the rate can be far lower, or the product may fall apart in another way."], "notes_on_the_results": {"doubts": ["In the product the parted bond is only 0.22 Å longer than it was, so some of it remains, as a bridge or as in a σ complex."]}, "run_times": ["search over shapes, conformers and spins, with the learned potential OrbMol-v2, 3 runs (3 to 9 atoms): 13 to 32 s each on 4 vCPUs (AMD EPYC, Intel Xeon).", "ωB97X-D3(BJ) relaxations and vibrations, and single points in four functionals, in PySCF (6 atoms): 1,873 s on 16 vCPUs (AMD EPYC).", "ωB97X-D3(BJ) relaxations and vibrations, and single points in four functionals, in PySCF (3 atoms): 13 s on 4 vCPUs (AMD EPYC).", "ωB97X-D3(BJ) relaxations and vibrations, and single points in four functionals, in PySCF (9 atoms): 551 s on 8 vCPUs (AMD EPYC).", "search for a reaction's path, with the learned potential OrbMol-v2 (9 atoms): 167 s on 16 vCPUs (Intel Xeon).", "ωB97X-D3(BJ) single points along a path, in PySCF (9 atoms): 445 s on 8 vCPUs (AMD EPYC).", "ωB97X-D3(BJ) relaxation of a complex, its vibrations, and single points in four functionals, in PySCF (9 atoms): 416 s on 8 vCPUs (AMD EPYC).", "CCSD(T) in a triple-zeta basis, and MP2 in that and a quadruple-zeta one, in PySCF (6 atoms): 564 s on 8 vCPUs (AMD EPYC).", "CCSD(T) in a triple-zeta basis, and MP2 in that and a quadruple-zeta one, in PySCF (3 atoms): 7 s on 4 vCPUs (AMD EPYC).", "CCSD(T) in a triple-zeta basis, and MP2 in that and a quadruple-zeta one, in PySCF (9 atoms): 1,110 s on 16 vCPUs (Intel Xeon)."]}